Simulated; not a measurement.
{"material": "amorphous Si₇₇Al₂₃ oxide", "family": "silicate, aluminate and oxynitride glasses", "design": {"Al": 23, "Mg": 0, "Sr": 0, "La": 0, "Y": 0, "Sc": 0, "Ta": 0, "Ti": 0, "nitrogen": 0}, "nominal_atomic_percent": {"Si": 26.69, "Al": 7.97, "O": 65.34}, "method": "One small cell of this glass, which a learned potential quenched from the melt. r²SCAN in the DFT code relaxed the atoms without spin, in a cell whose volume the potential had set, and HSE06 was run on the result. A gap lies between a cell's highest filled and lowest empty levels at Γ, so tail and defect states count. The formation energy is from the elements' crystals and O₂ and N₂ molecules, with no correction. The quench is many orders of magnitude faster than any real melt's, and the glass has no hydrogen or pores, so a deposited film may be denser or lighter. This composition may crystallise or unmix when it is really melted.", "check_against_measurements": "None of these values has been checked against measurements.", "atoms_in_the_cell": {"Al": 6, "O": 51, "Si": 21}, "shows_crystalline_order": false, "formation_energy_ev_per_atom": -2.947, "r2scan_gap_ev": 5.007, "hse06_gap_ev": 6.128, "relaxation": {"converged": true, "steps": 5, "energy_change_ev": -0.053, "largest_force_left_ev_per_angstrom": 0.051}, "structure_from_the_learned_potential": {"cubic_cell_side_angstrom": 10.43, "positions_angstrom": {"Al": [[7.4, 8.584, 0.666], [9.386, 0.363, 9.985], [8.098, 5.965, 6.689], [9.922, 4.111, 6.182], [4.582, 10.038, 5.438], [5.167, 6.878, 0.234]], "O": [[1.807, 2.13, 3.387], [8.025, 4.36, 0.493], [2.571, 4.214, 9.778], [10.261, 3.553, 2.321], [8.431, 9.394, 6.964], [3.492, 3.054, 5.212], [6.567, 5.187, 2.839], [6.996, 6.771, 0.741], [0.085, 8.671, 3.103], [8.222, 9.232, 9.629], [4.763, 8.972, 2.692], [7.647, 7.073, 7.953], [10.054, 7.813, 8.501], [1.779, 6.089, 8.299], [6.106, 2.948, 0.729], [3.764, 2.077, 0.081], [8.97, 5.878, 2.347], [9.962, 4.618, 4.574], [7.355, 2.817, 8.797], [8.693, 10.165, 4.455], [8.265, 9.357, 1.93], [3.736, 4.59, 7.334], [3.796, 0.627, 4.344], [9.816, 1.036, 8.464], [0.351, 2.769, 6.741], [5.583, 8.689, 0.254], [9.97, 5.826, 6.879], [5.657, 2.802, 6.868], [4.237, 6.624, 1.654], [2.172, 9.025, 8.888], [0.409, 10.077, 0.179], [8.441, 1.594, 0.367], [7.871, 1.493, 6.376], [1.337, 7.994, 6.6], [6.267, 10.01, 5.567], [1.271, 2.237, 0.779], [8.134, 4.103, 6.713], [2.579, 7.841, 3.376], [4.276, 2.614, 2.665], [0.943, 6.038, 2.798], [4.334, 6.18, 9.341], [1.433, 7.841, 0.923], [5.006, 6.925, 4.177], [3.112, 9.767, 0.726], [5.413, 0.591, 1.346], [3.616, 9.357, 6.658], [1.32, 0.215, 6.87], [7.425, 6.348, 5.154], [5.467, 4.676, 5.22], [10.114, 0.851, 2.567], [1.899, 1.938, 8.688]], "Si": [[4.621, 9.647, 1.233], [1.197, 7.62, 2.534], [4.101, 7.499, 2.983], [6.172, 5.798, 4.325], [4.548, 3.794, 6.185], [2.131, 9.289, 7.261], [3.146, 5.288, 8.697], [7.617, 5.465, 1.608], [0.616, 6.907, 7.568], [0.693, 1.499, 7.678], [2.335, 2.638, 10.057], [8.55, 8.39, 8.212], [4.86, 2.107, 1.242], [7.251, 2.752, 7.196], [9.386, 9.87, 2.999], [1.721, 9.191, 0.024], [10.162, 4.996, 3.046], [7.55, 2.866, 10.418], [7.808, 10.368, 5.805], [0.625, 2.146, 2.272], [3.336, 2.089, 3.909]]}}, "structure_relaxed_by_dft": {"cubic_cell_side_angstrom": 10.43, "positions_angstrom": {"Al": [[7.403, 8.591, 0.662], [9.396, 0.381, 9.982], [8.108, 5.956, 6.681], [9.947, 4.1, 6.171], [4.598, 10.067, 5.455], [5.159, 6.894, 0.219]], "O": [[1.802, 2.136, 3.395], [8.01, 4.339, 0.514], [2.587, 4.218, 9.801], [10.248, 3.562, 2.335], [8.458, 9.373, 6.953], [3.465, 3.043, 5.239], [6.551, 5.21, 2.83], [6.998, 6.77, 0.729], [0.085, 8.669, 3.086], [8.235, 9.218, 9.619], [4.772, 8.973, 2.705], [7.657, 7.061, 7.952], [10.073, 7.813, 8.491], [1.795, 6.077, 8.286], [6.067, 2.953, 0.722], [3.735, 2.051, 0.108], [8.963, 5.888, 2.343], [9.915, 4.647, 4.574], [7.333, 2.841, 8.798], [8.706, 10.175, 4.455], [8.269, 9.36, 1.927], [3.754, 4.554, 7.364], [3.81, 0.641, 4.351], [9.816, 1.056, 8.463], [0.382, 2.759, 6.716], [5.592, 8.706, 0.265], [9.984, 5.825, 6.876], [5.67, 2.79, 6.834], [4.237, 6.64, 1.636], [2.17, 8.984, 8.877], [0.417, 10.068, 0.149], [8.398, 1.58, 0.355], [7.889, 1.479, 6.405], [1.351, 7.986, 6.587], [6.281, 10.011, 5.572], [1.246, 2.251, 0.78], [8.149, 4.096, 6.71], [2.578, 7.847, 3.364], [4.269, 2.641, 2.685], [0.944, 6.036, 2.81], [4.342, 6.188, 9.322], [1.434, 7.828, 0.914], [4.999, 6.939, 4.18], [3.111, 9.754, 0.716], [5.399, 0.601, 1.386], [3.63, 9.35, 6.652], [1.331, 0.209, 6.888], [7.414, 6.349, 5.158], [5.44, 4.677, 5.206], [10.115, 0.855, 2.553], [1.896, 1.945, 8.694]], "Si": [[4.616, 9.655, 1.25], [1.199, 7.614, 2.525], [4.102, 7.506, 2.973], [6.158, 5.805, 4.323], [4.544, 3.782, 6.186], [2.139, 9.276, 7.252], [3.156, 5.276, 8.706], [7.61, 5.464, 1.613], [0.633, 6.907, 7.56], [0.705, 1.499, 7.675], [2.32, 2.642, 10.068], [8.566, 8.372, 8.209], [4.834, 2.111, 1.267], [7.257, 2.75, 7.193], [9.398, 9.872, 2.998], [1.724, 9.171, 0.01], [10.149, 5.009, 3.049], [7.51, 2.861, 10.417], [7.828, 10.364, 5.815], [0.623, 2.16, 2.279], [3.329, 2.1, 3.919]]}}, "run_times": ["a learned potential's quench at 7 K/ps in LAMMPS, 4 melts to a run, 4 runs (401 atoms): 4,565 to 4,674 s each on 4 vCPUs (AMD EPYC).", "a learned potential's quench of 6 small cells in LAMMPS (78 atoms): 256 s on 4 vCPUs (AMD EPYC).", "r²SCAN relaxation, 6 runs (78 atoms): 15 to 32 s each on 16 vCPUs (AMD EPYC, Intel Xeon).", "r²SCAN single point, 6 runs (78 atoms): 5 to 8 s each on 16 vCPUs (AMD EPYC).", "HSE06 single point, 6 runs (78 atoms): 12 to 30 s each on 16 vCPUs (AMD EPYC, Intel Xeon)."]}